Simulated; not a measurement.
{"material": "Fm-3m Ba₂MgWO₆(100) on Fd-3m Si(100)", "family": "junctions of semiconductors and insulators", "design": {"substrate": "Si", "film": "Ba2MgWO6", "fit": 1}, "method": "One abrupt interface between two stoichiometric slabs in vacuum, at 0 K, with the film strained to the substrate. Indices are on the axes of each space group's standard setting. Each crystal was relaxed beforehand in r²SCAN+rVV10 in VASP. The learned potential PET-MAD ranked its faces and endings, and with D3 chose the arrangement, and but for magnetic metals and some other magnets set the film's thinning and inner displacements and each slab's far face, which DFT holds as they are. r²SCAN+rVV10 in our DFT code (PAW, 480 eV, dipole correction) relaxed up to 6 Å on each side of the interface, and the same atoms of each slab alone, for up to three pairs of endings. The values are those of the pair with the highest work of separation less the cost of its two cuts, which is the potential's less what the bare slabs gain in DFT. Band edges are those of the unstrained bulk crystals in HSE06, plus any spin–orbit shift from r²SCAN in VASP, lined up by the atoms' potentials in each slab's middle, and followed to the interface along any field there.", "check_against_measurements": {"summary": "The valence offsets were compared with published measurements on 103 pairs, whatever face was measured, and the conduction offsets on 40, many of them derived from measured gaps. They were 0.91 and 0.93 eV off (root mean square). Half of the valence offsets were within 0.38 eV, but 19 missed by over 1 eV, and the worst by 3.9 eV. Sorted afterwards, those with a face that is said to be made neutral by a partly filled plane, or with a warning of a field, did no better than predicting no change, and those with a gap of over 6 eV were about 1.2 eV off. The work and the dipole are unchecked. About a fifth of the library was added after this comparison: most of its magnets, ordered alloys and semimetals, every crystal of over 24 atoms, and those with Pr, Nd or a noble gas.", "properties": {"valence offset": {"bar": "missed, with a mean error in a change of 0.92 eV, against a bar of 0.35 and 1.76 for predicting no change", "least_change_taken_as_resolved": "0.95 eV"}, "conduction offset": {"bar": "missed, with a mean error in a change of 0.70 eV, against a bar of 0.35 and 1.42 for predicting no change", "least_change_taken_as_resolved": "0.95 eV"}}}, "known_limit": "Our DFT code often warns that a k-mesh, which is shifted off Γ, lacks the crystal's symmetry. For 107 bulk crystals with that warning, the HSE06 gaps were within 0.1 eV of VASP's. Its effect on the slabs is untested.", "warnings": ["Nothing tests how far the two crystals would react in time, or whether this interface could be grown. Other faces, endings or oxygen contents can give very different values."], "caution": "Some of these results are doubtful; see the notes after them.", "substrate": {"formula": "Si", "space_group": "Fd-3m", "lattice_lengths_A": [5.431, 5.431, 5.431], "face": "(100)", "cells_in_the_ending": 1, "outer_planes_before_relaxing": "Si, Si at 1.4 Å, Si at 2.7 Å", "hse06_gap_eV": 1.12, "r2scan_rvv10_gap_without_spin_orbit_coupling_eV": 0.72, "spin_orbit_coupling_included": false, "bare_ionisation_energy_eV": 5.24, "bare_electron_affinity_eV": 4.13}, "film": {"formula": "Ba2MgWO6", "space_group": "Fm-3m", "lattice_lengths_A": [8.076, 8.076, 8.076], "face": "(100)", "cells_in_the_ending": 1, "outer_planes_before_relaxing": "BaO, MgWO₄ at 2.0 Å (the cut goes through a plane of Ba₂O₂, and leaves it partly filled, with BaO)", "on_the_relaxed_bare_face": "each element's outermost atom lies at a depth of 0.0 Å for O, 0.1 Å for Ba, 1.9 Å for W and 2.2 Å for Mg", "note": "The lattice lengths are the unstrained crystal's, and the bare levels the strained film's.", "hse06_gap_eV": 4.29, "r2scan_rvv10_gap_without_spin_orbit_coupling_eV": 3.31, "spin_orbit_coupling_included": true, "bare_ionisation_energy_eV": 4.45, "bare_electron_affinity_eV": 0.16}, "fit": "1 cell of Ba₂MgWO₆(100) on 2 of Si(100), with [01-1] along [001], in 29.5 Å² and 88 atoms; the film is strained by −4.9% and −4.9% in the plane and +5.0% along its normal", "values": {"valence_offset_eV": -3.04, "conduction_offset_eV": 0.14, "work_of_separation_J_per_m2": 1.72, "shortest_distance_across_A": 1.69, "interface_dipole_eV": -3.83, "alignment": "between types I and II, as the two conduction edges are nearly level"}, "standard_errors": {"work_of_separation_J_per_m2": 0.14, "valence_offset_eV": 0.49, "conduction_offset_eV": 0.49, "interface_dipole_eV": 1.4, "shortest_distance_across_A": 0.01}, "definitions": {"valence_offset_eV": "The film's valence edge less the substrate's.", "conduction_offset_eV": "The film's conduction edge less the substrate's.", "work_of_separation_J_per_m2": "The energy to part the interface into two relaxed slabs, with the film still strained.", "shortest_distance_across_A": "The shortest distance between an atom of the substrate and one of the film.", "interface_dipole_eV": "How far joining raises the film's levels against the substrate's, from where a common vacuum level puts them.", "standard_errors": "Rough allowances for tied endings, a field in a slab, charge in r²SCAN's bands or a semimetal's gap on the k-mesh. They aren't statistical, and leave out the method's own error."}, "search": ["the learned potential PET-MAD, with D3's dispersion, relaxed 32 placings of 3 pairs of endings, and has a work of separation of 1.78 J/m² for this one", "Si ends, before relaxing and in one cell of its face, in Si, Si at 1.4 Å, Si at 2.7 Å", "Ba₂MgWO₆ ends, before relaxing and in one cell of its face, in BaO, MgWO₄ at 2.0 Å (the cut goes through a plane of Ba₂O₂, and leaves it partly filled, with BaO)", "the far face of Si, away from the interface, is capped with hydrogen, which the count of atoms includes"], "other_endings": ["in the same DFT with Ba₂MgWO₆ ending in Ba₂O₂, MgWO₄ at 2.1 Å, which ranks 0.02 J/m² behind: valence offset −4.03 eV, conduction offset −0.85 eV, dipole −4.56 eV and work of separation 1.66 J/m², with a bare ionisation energy of 4.71 eV for Ba₂MgWO₆ and O–Si nearest across (its joined cell's furthest atom, of Si, moved 0.80 Å; less sure, for a field in a slab, charge in r²SCAN's own bands and the start of a reaction or of mixing)", "in the same DFT with Ba₂MgWO₆ ending in MgWO₄, Ba₂O₂ at 2.0 Å, which ranks 0.25 J/m² behind: valence offset −2.97 eV, conduction offset +0.20 eV, dipole −1.02 eV and work of separation 1.44 J/m², with a bare ionisation energy of 7.19 eV for Ba₂MgWO₆ and O–Si nearest across (its joined cell's furthest atom, of Si, moved 0.76 Å; less sure, for next to no gap in the joined cell)", "another pair of endings ties with the first, in this ranking or in the potential's alone, so its values could have come first"], "bonding": "shortest distance across 1.69 Å (O–Si, the film's atom first); contacts within 1.17 times their covalent radii and 0.7 Å of both atoms' shortest: O–Si 3.4 per nm² at 1.69 Å, Ba–Si 13.6 per nm² at 3.19–3.52 Å", "structure": {"cell_A": [[3.84, 3.84, 0.0], [-3.84, 3.84, 0.0], [0.0, 0.0, 60.48]], "symbols": "Si Si Si Si Si Si Si Si Si Si Si Si Si Si Si Si Si H H Si Si Si Si Si Si Si Si Si Si Si Si Si Si Si Si Si H H Ba O Mg W O O O O O Ba Ba O Mg W O O O O O Ba Ba O Mg W O O O O O Ba Ba O Mg W O O O O O Ba Ba O Mg W O O O O O Ba", "substrate_atoms": 38, "positions_from_the_learned_potential_A": [[1.92, 2.22, 8.89], [-0.0, 1.9, 10.18], [0.0, 7.66, 11.54], [-1.92, 3.84, 12.89], [-1.92, 5.76, 14.25], [0.0, 1.92, 15.61], [0.0, 0.0, 16.96], [-1.92, 3.84, 18.32], [-1.92, 5.76, 19.68], [0.0, 1.92, 21.04], [-3.84, 3.84, 22.4], [-1.92, 3.84, 23.75], [-1.92, 5.76, 25.11], [-0.01, 1.92, 26.52], [-0.01, 7.6, 27.83], [-1.94, 3.76, 29.22], [1.16, 1.88, 30.43], [1.91, 3.69, 8.67], [-1.92, 5.5, 7.52], [-1.92, 2.22, 8.89], [-0.0, 5.74, 10.18], [0.0, 3.82, 11.54], [1.92, 3.84, 12.89], [1.92, 5.76, 14.25], [0.0, 5.76, 15.61], [0.0, 3.84, 16.96], [1.92, 3.84, 18.32], [-1.92, 1.92, 19.68], [0.0, 5.76, 21.04], [0.0, 3.84, 22.4], [1.92, 3.84, 23.75], [1.92, 5.76, 25.11], [0.0, 5.76, 26.42], [-0.03, 3.92, 27.83], [1.9, 3.81, 29.17], [-1.32, 1.84, 30.53], [-1.93, 3.69, 8.67], [1.92, 5.5, 7.52], [-0.13, 4.21, 52.9], [1.8, 2.29, 52.96], [-2.05, 2.29, 50.74], [1.79, 2.29, 51.11], [-0.12, 2.34, 51.03], [-0.14, 6.08, 51.03], [1.76, 4.2, 51.03], [-2.02, 4.22, 51.03], [1.79, 2.29, 49.09], [-0.13, 0.37, 48.94], [-0.13, 4.21, 48.88], [-2.05, 2.29, 48.71], [1.79, 2.29, 46.76], [-2.05, 2.29, 46.76], [-0.09, 6.21, 46.76], [-0.16, 2.21, 46.76], [-1.97, 4.18, 46.76], [1.71, 4.25, 46.76], [-2.05, 2.29, 44.8], [-0.13, 4.21, 44.64], [-0.13, 0.37, 44.64], [1.79, 2.29, 44.48], [-2.05, 2.29, 42.52], [1.79, 2.29, 42.52], [-0.09, 2.37, 42.52], [-0.16, 6.05, 42.52], [1.87, 4.18, 42.52], [-2.13, 4.25, 42.52], [1.79, 2.29, 40.56], [-0.13, 0.37, 40.4], [-0.13, 4.21, 40.4], [-2.05, 2.29, 40.24], [1.79, 2.29, 38.28], [-2.05, 2.29, 38.28], [-0.09, 6.21, 38.28], [-0.16, 2.21, 38.28], [-1.97, 4.18, 38.28], [1.71, 4.25, 38.28], [-2.05, 2.29, 36.32], [-0.13, 4.21, 36.19], [-0.13, 0.37, 36.14], [1.8, 2.3, 35.99], [-2.04, 2.3, 34.18], [1.78, 2.29, 34.08], [-0.08, 2.33, 34.07], [-0.17, 6.13, 34.01], [1.77, 4.17, 34.03], [-2.01, 4.25, 34.08], [1.7, 2.16, 31.99], [-0.08, 4.33, 32.11]], "relaxed_positions_A": [[1.92, 2.22, 8.89], [-0.0, 1.9, 10.18], [0.0, 7.66, 11.54], [-1.92, 3.84, 12.89], [-1.92, 5.76, 14.25], [0.0, 1.92, 15.61], [0.0, 0.0, 16.96], [-1.92, 3.84, 18.32], [-1.92, 5.76, 19.68], [0.0, 1.92, 21.04], [-3.84, 3.84, 22.4], [-1.92, 3.84, 23.75], [-1.92, 5.76, 25.11], [-0.0, 1.92, 26.52], [-0.01, 7.61, 27.83], [-1.94, 3.75, 29.23], [1.15, 1.89, 30.43], [1.91, 3.69, 8.67], [-1.92, 5.5, 7.52], [-1.92, 2.22, 8.89], [-0.0, 5.74, 10.18], [0.0, 3.82, 11.54], [1.92, 3.84, 12.89], [1.92, 5.76, 14.25], [0.0, 5.76, 15.61], [0.0, 3.84, 16.96], [1.92, 3.84, 18.32], [-1.92, 1.92, 19.68], [0.0, 5.76, 21.04], [0.0, 3.84, 22.4], [1.92, 3.84, 23.75], [1.92, 5.76, 25.11], [0.0, 5.76, 26.42], [-0.03, 3.92, 27.83], [1.91, 3.82, 29.18], [-1.32, 1.83, 30.56], [-1.93, 3.69, 8.67], [1.92, 5.5, 7.52], [-0.12, 4.2, 52.9], [1.8, 2.28, 52.96], [-2.05, 2.28, 50.73], [1.8, 2.28, 51.11], [-0.11, 2.33, 51.03], [-0.14, 6.07, 51.02], [1.77, 4.19, 51.03], [-2.02, 4.21, 51.03], [1.79, 2.28, 49.09], [-0.13, 0.36, 48.94], [-0.12, 4.2, 48.87], [-2.05, 2.28, 48.7], [1.8, 2.28, 46.75], [-2.04, 2.28, 46.75], [-0.09, 6.2, 46.76], [-0.16, 2.2, 46.76], [-1.96, 4.17, 46.75], [1.71, 4.24, 46.76], [-2.04, 2.28, 44.8], [-0.13, 4.2, 44.64], [-0.13, 0.36, 44.64], [1.8, 2.28, 44.47], [-2.04, 2.28, 42.51], [1.8, 2.28, 42.52], [-0.09, 2.36, 42.52], [-0.16, 6.04, 42.52], [1.88, 4.17, 42.52], [-2.13, 4.24, 42.52], [1.8, 2.28, 40.56], [-0.13, 0.36, 40.4], [-0.13, 4.2, 40.4], [-2.04, 2.28, 40.24], [1.8, 2.28, 38.28], [-2.04, 2.28, 38.28], [-0.09, 6.2, 38.28], [-0.16, 2.2, 38.28], [-1.96, 4.17, 38.28], [1.71, 4.24, 38.28], [-2.05, 2.28, 36.32], [-0.12, 4.21, 36.16], [-0.13, 0.36, 36.11], [1.81, 2.29, 35.98], [-2.03, 2.29, 34.14], [1.78, 2.28, 34.06], [-0.08, 2.32, 34.08], [-0.17, 6.13, 34.01], [1.77, 4.16, 34.03], [-2.0, 4.24, 34.08], [1.71, 2.17, 32.0], [-0.06, 4.35, 32.05]], "largest_force_eV_per_A": 0.01}, "notes_on_the_results": {"warnings": ["In the slab of Ba₂MgWO₆, the elements' potentials have shifted from the bulk's by amounts that differ by 0.48 eV, and their mean places its edges.", "Ba₂MgWO₆'s bare levels, and so the dipole, are those of its partly filled plane, and may be far from a real surface's. So may the line-up, where the crystals hardly bond."]}, "run_times": ["structure search with the learned potential PET-MAD and D3 (88 atoms): 159 s on 16 vCPUs (Intel Xeon).", "r²SCAN+rVV10 potentials and edges of a bulk crystal in our DFT code, 2 runs (2 to 10 atoms): 5 to 14 s each on 16 vCPUs (AMD EPYC, Intel Xeon).", "HSE06 band edges of a bulk crystal in our DFT code, 2 runs (2 to 10 atoms): 6 to 14 s each on 16 vCPUs (AMD EPYC, Intel Xeon).", "r²SCAN+rVV10 relaxation of a slab in our DFT code, 6 runs (38 to 88 atoms): 46 to 243 s each on 16 vCPUs (AMD EPYC).", "r²SCAN+rVV10 single point of a slab in our DFT code, 6 runs (38 to 88 atoms): 9 to 86 s each on 16 vCPUs (AMD EPYC, Intel Xeon).", "r²SCAN+rVV10 relaxation of a slab in our DFT code (88 atoms): 454 s on 16 vCPUs (AMD EPYC).", "r²SCAN+rVV10 single point of a slab in our DFT code (88 atoms): 375 s on 16 vCPUs (AMD EPYC)."]}